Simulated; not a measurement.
{"material": "C2/m ZnV₂O₆(001) on Pna2₁ ZnSiN₂(100)", "family": "junctions of semiconductors and insulators", "design": {"substrate": "ZnSiN2", "film": "ZnV2O6", "fit": 1}, "method": "One abrupt interface between two stoichiometric slabs in vacuum, at 0 K, with the film strained to the substrate. Each crystal was relaxed beforehand in r²SCAN+rVV10 in VASP. The learned potential PET-MAD ranked its faces and endings, and with D3 chose the arrangement, and but for a ferromagnet set the film's thinning and inner displacements and each slab's far face, which DFT holds as they are. r²SCAN+rVV10 in our DFT code (PAW, 480 eV, dipole correction) relaxed up to 6 Å on each side of the interface, and the same atoms of each slab alone, for up to three pairs of endings. The values are those of the pair with the highest work of separation less what its two cuts cost in the potential. Band edges are those of the unstrained bulk crystals in HSE06, plus any spin–orbit shift from r²SCAN in VASP, lined up by the atoms' potentials in each slab's middle, and followed to the interface along any field there.", "check_against_measurements": {"summary": "The valence offsets were compared with published measurements on 103 pairs, whatever face was measured, and the conduction offsets on 40, many of them derived from measured gaps. They were 0.91 and 0.93 eV off (root mean square). Half of the valence offsets were within 0.38 eV, but 19 missed by over 1 eV, and the worst by 3.9 eV. Sorted afterwards, those with a face that is said to be made neutral by a partly filled plane, or with a warning of a field, did no better than predicting no change, and those with a gap of over 6 eV were about 1.2 eV off. The work and the dipole are unchecked. About a fifth of the library was added after this comparison: most of its magnets, ordered alloys and semimetals, every crystal of over 24 atoms, and those with Pr, Nd or a noble gas.", "properties": {"valence offset": {"bar": "missed, with a mean error in a change of 0.92 eV, against a bar of 0.35 and 1.76 for predicting no change", "least_change_taken_as_resolved": "0.95 eV"}, "conduction offset": {"bar": "missed, with a mean error in a change of 0.70 eV, against a bar of 0.35 and 1.42 for predicting no change", "least_change_taken_as_resolved": "0.95 eV"}}}, "warnings": ["Nothing tests whether the two crystals would react, or whether this interface could be grown. Other faces, endings or oxygen contents can give very different values."], "caution": "Some of these results are doubtful; see the notes after them.", "substrate": {"formula": "ZnSiN2", "space_group": "Pna2_1", "lattice_lengths_A": [5.229, 6.244, 5.019], "face": "(100)", "cells_in_the_ending": 1, "outer_planes_before_relaxing": "ZnSiN₂, ZnSiN₂ at 1.0 Å, ZnSiN₂ at 2.8 Å", "hse06_gap_eV": 4.88, "spin_orbit_coupling_included": true, "bare_ionisation_energy_eV": 7.12, "bare_electron_affinity_eV": 2.24}, "film": {"formula": "ZnV2O6", "space_group": "C2/m", "lattice_lengths_A": [9.21, 3.495, 6.505], "face": "(001)", "cells_in_the_ending": 1, "outer_planes_before_relaxing": "O, V at 0.5 Å, O at 0.9 Å, O at 2.0 Å", "hse06_gap_eV": 3.58, "spin_orbit_coupling_included": true, "bare_ionisation_energy_eV": 7.76, "bare_electron_affinity_eV": 4.18}, "fit": "4 cells of ZnV₂O₆(001) on 2 of ZnSiN₂(100), with [1-10] along [001], in 62.7 Å² and 256 atoms; the film is strained by +1.9% and −4.5% in the plane and +3.1% along its normal", "values": {"valence_offset_eV": -1.02, "conduction_offset_eV": -2.32, "work_of_separation_J_per_m2": 1.78, "shortest_distance_across_A": 1.65, "interface_dipole_eV": -0.39, "alignment": "staggered (type II), with the lower conduction edge in ZnV₂O₆ and the higher valence edge in ZnSiN₂"}, "standard_errors": {}, "definitions": {"valence_offset_eV": "The film's valence edge less the substrate's.", "conduction_offset_eV": "The film's conduction edge less the substrate's.", "work_of_separation_J_per_m2": "The energy to part the interface into two relaxed slabs, with the film still strained.", "shortest_distance_across_A": "The shortest distance between an atom of the substrate and one of the film.", "interface_dipole_eV": "How far joining raises the film's levels against the substrate's, from where a common vacuum level puts them."}, "search": ["the learned potential PET-MAD, with D3's dispersion, relaxed 32 placings, and has a work of separation of 1.74 J/m² for this one", "ZnSiN₂ ends, before relaxing and in one cell of its face, in ZnSiN₂, ZnSiN₂ at 1.0 Å, ZnSiN₂ at 2.8 Å", "ZnV₂O₆ ends, before relaxing and in one cell of its face, in O, V at 0.5 Å, O at 0.9 Å, O at 2.0 Å"], "other_endings": [], "bonding": "shortest distance across 1.65 Å (O–Si, the film's atom first); contacts within 1.17 times their covalent radii and 0.7 Å of both atoms' shortest: O–Si 3.2 per nm² at 1.65–1.67 Å, V–N 4.8 per nm² at 1.92–2.18 Å, O–Zn 1.6 per nm² at 1.99 Å", "structure": {"cell_A": [[5.019, 0.0, 0.0], [0.0, 12.489, 0.0], [0.0, 0.0, 56.0]], "symbols": "N Zn Si N N Si Zn N N Zn Si N N Si Zn N N Zn Si N N Si Zn N N Zn Si N N Si Zn N N Zn Si N N Si Zn N N Zn Si N N Si Zn N N Zn Si N N Si Zn N N Zn Si N N Si Zn N N Zn Si N N Si Zn N N Zn Si N N Si Zn N N Zn Si N N Si Zn N N Zn Si N N Si Zn N N Zn Si N N Si Zn N N Zn Si N N Si Zn N O V O O Zn O O V O O V O O Zn O O V O O V O O Zn O O V O O V O O Zn O O V O O V O O Zn O O V O O V O O Zn O O V O O V O O Zn O O V O O V O O Zn O O V O O V O O Zn O O V O O V O O Zn O O V O O V O O Zn O O V O O V O O Zn O O V O O V O O Zn O O V O O V O O Zn O O V O O V O O Zn O O V O O V O O Zn O O V O", "substrate_atoms": 112, "positions_from_the_learned_potential_A": [[0.49, 5.35, 6.64], [2.35, 5.47, 6.88], [2.39, 2.41, 7.2], [0.77, 2.51, 6.95], [3.3, 3.79, 7.42], [0.04, 3.98, 7.49], [5.02, 0.75, 7.47], [3.02, 0.94, 7.76], [0.46, 4.05, 9.24], [2.49, 3.93, 9.44], [2.5, 0.77, 9.46], [0.78, 0.62, 9.53], [3.29, 5.62, 10.1], [0.02, 5.46, 10.17], [0.01, 2.34, 10.22], [2.99, 2.18, 10.36], [0.48, 5.3, 11.85], [2.51, 5.47, 11.98], [2.51, 2.34, 12.04], [0.77, 2.5, 12.13], [3.28, 3.74, 12.71], [5.02, 3.9, 12.8], [0.0, 0.78, 12.85], [2.99, 0.95, 12.98], [0.48, 4.07, 14.47], [2.51, 3.9, 14.6], [2.51, 0.78, 14.65], [0.77, 0.62, 14.74], [3.28, 5.63, 15.32], [5.02, 5.46, 15.41], [0.0, 2.35, 15.47], [2.99, 2.17, 15.6], [0.48, 5.3, 17.08], [2.51, 5.47, 17.21], [2.51, 2.34, 17.27], [0.77, 2.5, 17.36], [3.28, 3.74, 17.94], [5.02, 3.9, 18.03], [0.0, 0.78, 18.08], [2.99, 0.95, 18.21], [0.48, 4.06, 19.69], [2.51, 3.9, 19.85], [2.49, 0.78, 19.88], [0.75, 0.65, 19.93], [3.28, 5.61, 20.56], [0.0, 5.47, 20.61], [4.98, 2.34, 20.69], [2.95, 2.16, 20.85], [0.5, 5.31, 22.28], [2.51, 5.52, 22.54], [2.43, 2.31, 22.52], [0.7, 2.49, 22.59], [3.23, 3.71, 23.14], [4.95, 3.93, 23.15], [4.86, 0.74, 23.29], [2.86, 0.9, 23.52], [0.49, 11.59, 6.64], [2.35, 11.71, 6.88], [2.39, 8.65, 7.2], [0.77, 8.75, 6.95], [3.3, 10.04, 7.42], [0.04, 10.23, 7.49], [5.02, 7.0, 7.47], [3.02, 7.19, 7.76], [0.46, 10.29, 9.24], [2.49, 10.17, 9.44], [2.5, 7.01, 9.46], [0.78, 6.87, 9.53], [3.29, 11.87, 10.1], [0.02, 11.7, 10.17], [0.01, 8.59, 10.22], [2.99, 8.42, 10.36], [0.48, 11.54, 11.85], [2.51, 11.71, 11.98], [2.51, 8.59, 12.04], [0.77, 8.75, 12.13], [3.28, 9.98, 12.71], [5.02, 10.15, 12.8], [0.0, 7.02, 12.85], [2.99, 7.19, 12.98], [0.48, 10.31, 14.47], [2.51, 10.14, 14.6], [2.51, 7.03, 14.65], [0.77, 6.86, 14.74], [3.28, 11.87, 15.32], [5.02, 11.71, 15.41], [0.0, 8.59, 15.47], [2.99, 8.42, 15.6], [0.48, 11.54, 17.08], [2.51, 11.71, 17.21], [2.51, 8.59, 17.27], [0.77, 8.75, 17.36], [3.28, 9.98, 17.94], [5.02, 10.15, 18.03], [0.0, 7.02, 18.08], [2.99, 7.19, 18.21], [0.49, 10.33, 19.68], [2.53, 10.12, 19.86], [2.53, 7.02, 19.9], [0.78, 6.87, 19.95], [3.27, 11.88, 20.54], [5.01, 11.73, 20.59], [0.04, 8.61, 20.68], [3.03, 8.4, 20.83], [0.51, 11.62, 22.23], [2.52, 11.65, 22.51], [2.63, 8.59, 22.57], [0.88, 8.76, 22.57], [3.41, 10.01, 23.06], [0.06, 10.19, 23.11], [0.02, 7.1, 23.11], [3.11, 7.17, 23.5], [0.91, 10.15, 49.36], [0.51, 8.49, 48.66], [3.22, 11.06, 48.16], [4.65, 8.82, 47.27], [4.25, 10.75, 46.5], [2.51, 9.57, 45.78], [0.19, 10.41, 44.8], [1.7, 9.88, 44.36], [1.26, 8.24, 43.71], [3.31, 9.25, 43.06], [4.13, 10.74, 42.42], [0.65, 10.24, 42.0], [3.34, 10.99, 40.96], [1.6, 9.88, 40.29], [4.89, 8.77, 39.62], [2.56, 9.52, 38.59], [4.1, 9.02, 38.17], [4.93, 10.51, 37.53], [0.7, 8.39, 36.88], [1.52, 9.88, 36.24], [3.06, 9.38, 35.83], [0.73, 10.13, 34.78], [4.01, 9.03, 34.12], [3.53, 11.03, 33.45], [4.98, 8.66, 32.41], [2.74, 11.29, 31.99], [2.32, 9.65, 31.35], [4.39, 10.67, 30.65], [3.93, 9.02, 30.07], [0.42, 8.43, 29.66], [3.18, 9.32, 28.61], [2.53, 11.32, 27.8], [0.88, 10.11, 27.35], [3.47, 10.75, 26.21], [4.91, 10.0, 25.97], [4.63, 8.4, 25.36], [2.17, 0.78, 49.36], [1.77, 11.62, 48.66], [4.47, 1.69, 48.16], [0.88, 11.94, 47.27], [0.49, 1.38, 46.5], [3.76, 0.21, 45.78], [1.44, 1.05, 44.8], [2.96, 0.51, 44.36], [2.52, 11.36, 43.71], [4.56, 12.37, 43.06], [0.37, 1.37, 42.42], [1.9, 0.87, 42.0], [4.6, 1.62, 40.96], [2.86, 0.52, 40.29], [1.12, 11.89, 39.62], [3.82, 0.15, 38.59], [0.33, 12.14, 38.17], [1.16, 1.14, 37.53], [1.95, 11.52, 36.88], [2.78, 0.51, 36.24], [4.31, 0.02, 35.83], [1.99, 0.77, 34.78], [0.25, 12.15, 34.12], [4.79, 1.66, 33.45], [1.21, 11.79, 32.41], [4.0, 1.92, 31.99], [3.57, 0.28, 31.35], [0.61, 1.3, 30.68], [0.19, 12.16, 30.01], [1.72, 11.67, 29.56], [4.44, 0.04, 28.58], [3.85, 1.86, 27.93], [2.64, 0.67, 26.78], [0.41, 0.71, 25.18], [2.02, 1.08, 25.24], [0.73, 10.64, 24.57], [3.42, 3.9, 49.36], [3.02, 2.25, 48.66], [0.71, 4.82, 48.16], [2.14, 2.57, 47.27], [1.74, 4.5, 46.5], [5.02, 3.33, 45.78], [2.7, 4.17, 44.8], [4.21, 3.63, 44.36], [3.77, 2.0, 43.71], [0.8, 3.01, 43.06], [1.62, 4.49, 42.42], [3.16, 3.99, 42.0], [0.83, 4.74, 40.96], [4.11, 3.64, 40.29], [2.38, 2.52, 39.62], [0.06, 3.28, 38.59], [1.59, 2.78, 38.17], [2.42, 4.26, 37.53], [3.21, 2.15, 36.88], [4.03, 3.64, 36.24], [0.55, 3.14, 35.83], [3.24, 3.89, 34.78], [1.5, 2.78, 34.12], [1.02, 4.79, 33.45], [2.47, 2.42, 32.41], [0.24, 5.04, 31.99], [4.83, 3.41, 31.35], [1.83, 4.42, 30.68], [1.41, 2.78, 30.03], [2.93, 2.25, 29.62], [0.66, 3.09, 28.57], [0.02, 4.96, 27.91], [3.79, 3.56, 26.94], [2.43, 5.41, 25.34], [3.31, 4.0, 25.34], [2.0, 2.78, 25.3], [4.68, 7.03, 49.36], [4.28, 5.37, 48.66], [1.97, 7.94, 48.16], [3.39, 5.7, 47.27], [3.0, 7.62, 46.5], [1.25, 6.45, 45.78], [3.95, 7.29, 44.8], [0.45, 6.75, 44.36], [0.01, 5.12, 43.71], [2.05, 6.13, 43.06], [2.88, 7.61, 42.42], [4.41, 7.12, 42.0], [2.09, 7.87, 40.96], [0.35, 6.76, 40.29], [3.63, 5.64, 39.62], [1.31, 6.4, 38.59], [2.84, 5.9, 38.17], [3.67, 7.38, 37.53], [4.46, 5.27, 36.88], [0.27, 6.76, 36.24], [1.8, 6.26, 35.83], [4.5, 7.01, 34.78], [2.76, 5.9, 34.12], [2.28, 7.91, 33.45], [3.72, 5.54, 32.41], [1.49, 8.16, 31.99], [1.06, 6.53, 31.35], [3.06, 7.54, 30.63], [2.56, 5.91, 29.98], [4.07, 5.35, 29.57], [1.7, 6.14, 28.55], [1.5, 8.28, 28.08], [4.33, 6.35, 26.76], [2.12, 7.89, 26.3], [3.36, 7.1, 25.6], [5.0, 4.32, 24.74]], "relaxed_positions_A": [[0.49, 5.35, 6.64], [2.35, 5.47, 6.88], [2.39, 2.41, 7.2], [0.77, 2.51, 6.95], [3.3, 3.79, 7.42], [0.04, 3.98, 7.49], [5.02, 0.75, 7.47], [3.02, 0.94, 7.76], [0.46, 4.05, 9.24], [2.49, 3.93, 9.44], [2.5, 0.77, 9.46], [0.78, 0.62, 9.53], [3.29, 5.62, 10.1], [0.02, 5.46, 10.17], [0.01, 2.34, 10.22], [2.99, 2.18, 10.36], [0.48, 5.3, 11.85], [2.51, 5.47, 11.98], [2.51, 2.34, 12.04], [0.77, 2.5, 12.13], [3.28, 3.74, 12.71], [5.02, 3.9, 12.8], [0.0, 0.78, 12.85], [2.99, 0.95, 12.98], [0.48, 4.07, 14.47], [2.51, 3.9, 14.6], [2.51, 0.78, 14.65], [0.77, 0.62, 14.74], [3.28, 5.63, 15.32], [5.02, 5.46, 15.41], [0.0, 2.35, 15.47], [2.99, 2.17, 15.6], [0.48, 5.3, 17.08], [2.51, 5.47, 17.21], [2.51, 2.34, 17.27], [0.77, 2.5, 17.36], [3.28, 3.74, 17.94], [5.02, 3.9, 18.03], [0.0, 0.78, 18.08], [2.99, 0.95, 18.21], [0.48, 4.06, 19.7], [2.51, 3.89, 19.84], [2.49, 0.78, 19.88], [0.76, 0.64, 19.94], [3.29, 5.61, 20.57], [0.01, 5.47, 20.61], [4.99, 2.34, 20.68], [2.95, 2.16, 20.86], [0.5, 5.3, 22.28], [2.52, 5.51, 22.53], [2.42, 2.3, 22.53], [0.69, 2.48, 22.61], [3.23, 3.7, 23.17], [4.95, 3.92, 23.15], [4.85, 0.73, 23.28], [2.85, 0.91, 23.54], [0.49, 11.59, 6.64], [2.35, 11.71, 6.88], [2.39, 8.65, 7.2], [0.77, 8.75, 6.95], [3.3, 10.04, 7.42], [0.04, 10.23, 7.49], [5.02, 7.0, 7.47], [3.02, 7.19, 7.76], [0.46, 10.29, 9.24], [2.49, 10.17, 9.44], [2.5, 7.01, 9.46], [0.78, 6.87, 9.53], [3.29, 11.87, 10.1], [0.02, 11.7, 10.17], [0.01, 8.59, 10.22], [2.99, 8.42, 10.36], [0.48, 11.54, 11.85], [2.51, 11.71, 11.98], [2.51, 8.59, 12.04], [0.77, 8.75, 12.13], [3.28, 9.98, 12.71], [5.02, 10.15, 12.8], [0.0, 7.02, 12.85], [2.99, 7.19, 12.98], [0.48, 10.31, 14.47], [2.51, 10.14, 14.6], [2.51, 7.03, 14.65], [0.77, 6.86, 14.74], [3.28, 11.87, 15.32], [5.02, 11.71, 15.41], [0.0, 8.59, 15.47], [2.99, 8.42, 15.6], [0.48, 11.54, 17.08], [2.51, 11.71, 17.21], [2.51, 8.59, 17.27], [0.77, 8.75, 17.36], [3.28, 9.98, 17.94], [5.02, 10.15, 18.03], [0.0, 7.02, 18.08], [2.99, 7.19, 18.21], [0.49, 10.32, 19.69], [2.53, 10.12, 19.86], [2.53, 7.02, 19.89], [0.79, 6.86, 19.96], [3.27, 11.88, 20.55], [5.01, 11.73, 20.6], [0.04, 8.6, 20.69], [3.03, 8.39, 20.85], [0.51, 11.61, 22.24], [2.52, 11.65, 22.51], [2.63, 8.59, 22.58], [0.88, 8.76, 22.6], [3.41, 10.0, 23.09], [0.06, 10.19, 23.13], [0.04, 7.08, 23.12], [3.12, 7.17, 23.52], [0.92, 10.16, 49.35], [0.52, 8.5, 48.65], [3.22, 11.07, 48.15], [4.65, 8.83, 47.27], [4.26, 10.76, 46.5], [2.51, 9.58, 45.78], [0.19, 10.42, 44.8], [1.7, 9.89, 44.36], [1.26, 8.25, 43.71], [3.31, 9.26, 43.05], [4.13, 10.75, 42.42], [0.65, 10.25, 42.0], [3.34, 11.0, 40.96], [1.6, 9.89, 40.29], [4.89, 8.77, 39.62], [2.57, 9.53, 38.59], [4.1, 9.03, 38.16], [4.93, 10.52, 37.53], [0.7, 8.4, 36.88], [1.52, 9.89, 36.24], [3.06, 9.39, 35.82], [0.74, 10.14, 34.78], [4.02, 9.04, 34.11], [3.54, 11.04, 33.44], [4.98, 8.67, 32.41], [2.75, 11.3, 31.99], [2.32, 9.66, 31.35], [4.36, 10.69, 30.62], [3.92, 9.03, 30.04], [0.42, 8.44, 29.65], [3.16, 9.31, 28.59], [2.46, 11.33, 27.78], [0.83, 10.12, 27.37], [3.42, 10.8, 26.2], [4.87, 10.04, 25.98], [4.56, 8.44, 25.41], [2.17, 0.79, 49.35], [1.77, 11.62, 48.65], [4.48, 1.7, 48.15], [0.89, 11.95, 47.27], [0.49, 1.39, 46.5], [3.76, 0.22, 45.78], [1.44, 1.06, 44.8], [2.96, 0.52, 44.36], [2.52, 11.37, 43.71], [4.56, 12.38, 43.05], [0.37, 1.38, 42.42], [1.9, 0.88, 42.0], [4.6, 1.63, 40.96], [2.86, 0.53, 40.29], [1.13, 11.9, 39.62], [3.82, 0.16, 38.59], [0.34, 12.15, 38.16], [1.16, 1.15, 37.53], [1.96, 11.53, 36.88], [2.78, 0.52, 36.24], [4.32, 0.02, 35.82], [1.99, 0.77, 34.78], [0.25, 12.16, 34.11], [4.79, 1.67, 33.44], [1.21, 11.79, 32.41], [4.0, 1.93, 31.99], [3.58, 0.29, 31.35], [0.6, 1.32, 30.66], [0.19, 12.17, 30.0], [1.73, 11.66, 29.57], [4.48, 0.07, 28.56], [3.83, 1.86, 27.89], [2.59, 0.68, 26.83], [0.39, 0.71, 25.19], [2.0, 1.06, 25.25], [0.71, 10.65, 24.6], [3.43, 3.91, 49.35], [3.02, 2.26, 48.65], [0.71, 4.83, 48.15], [2.14, 2.58, 47.27], [1.75, 4.51, 46.5], [5.02, 3.34, 45.78], [2.7, 4.18, 44.8], [4.21, 3.64, 44.36], [3.77, 2.01, 43.71], [0.8, 3.02, 43.05], [1.62, 4.5, 42.42], [3.16, 4.0, 42.0], [0.83, 4.75, 40.96], [4.11, 3.65, 40.29], [2.38, 2.53, 39.62], [0.06, 3.28, 38.59], [1.59, 2.79, 38.16], [2.42, 4.27, 37.53], [3.21, 2.16, 36.88], [4.03, 3.64, 36.24], [0.55, 3.15, 35.82], [3.25, 3.9, 34.78], [1.51, 2.79, 34.11], [1.03, 4.8, 33.44], [2.47, 2.43, 32.41], [0.24, 5.05, 31.99], [4.83, 3.41, 31.35], [1.82, 4.44, 30.67], [1.43, 2.79, 30.02], [2.96, 2.26, 29.62], [0.69, 3.12, 28.56], [-0.0, 4.94, 27.86], [3.78, 3.55, 26.94], [2.4, 5.39, 25.34], [3.3, 4.0, 25.32], [2.0, 2.77, 25.31], [4.68, 7.03, 49.35], [4.28, 5.38, 48.65], [1.97, 7.95, 48.15], [3.4, 5.7, 47.27], [3.0, 7.63, 46.5], [1.25, 6.46, 45.78], [3.95, 7.3, 44.8], [0.45, 6.76, 44.36], [0.01, 5.13, 43.71], [2.05, 6.14, 43.05], [2.88, 7.62, 42.42], [4.41, 7.13, 42.0], [2.09, 7.88, 40.96], [0.35, 6.77, 40.29], [3.64, 5.65, 39.62], [1.31, 6.41, 38.59], [2.85, 5.91, 38.16], [3.67, 7.39, 37.53], [4.46, 5.28, 36.88], [0.27, 6.77, 36.24], [1.81, 6.27, 35.82], [4.5, 7.02, 34.78], [2.76, 5.91, 34.11], [2.28, 7.92, 33.44], [3.72, 5.55, 32.41], [1.49, 8.17, 31.99], [1.07, 6.54, 31.35], [3.05, 7.55, 30.62], [2.58, 5.92, 29.97], [4.08, 5.36, 29.55], [1.71, 6.16, 28.55], [1.46, 8.27, 28.04], [4.3, 6.34, 26.73], [2.06, 7.87, 26.27], [3.32, 7.1, 25.57], [4.99, 4.32, 24.75]], "largest_force_eV_per_A": 0.023}, "notes_on_the_results": {"known_limit": "The crystals have begun to react or mix, which the values include, where atoms have lost at least half of their shortest bonds to their own crystal and are bonded to the other: 2 O of ZnV₂O₆ (from V to Si). Our DFT code often warns that a k-mesh, which is shifted off Γ, lacks the crystal's symmetry. For 107 bulk crystals with that warning, the HSE06 gaps were within 0.1 eV of VASP's. Its effect on the slabs is untested.", "warnings": ["The interface has rearranged, moving an atom of O in ZnV₂O₆ by 2.1 Å. The work includes that, and another search could end elsewhere."]}, "run_times": ["structure search with the learned potential PET-MAD and D3 (256 atoms): 566 s on 16 vCPUs (Intel Xeon).", "r²SCAN+rVV10 potentials and edges of a bulk crystal in our DFT code, 2 runs (9 to 16 atoms): 5 to 8 s each on 16 vCPUs (AMD EPYC).", "HSE06 band edges of a bulk crystal in our DFT code, 2 runs (9 to 16 atoms): 9 to 12 s each on 16 vCPUs (AMD EPYC, Intel Xeon).", "r²SCAN+rVV10 relaxation of a slab in our DFT code, 3 runs (112 to 256 atoms): 93 to 1,089 s each on 16 vCPUs (AMD EPYC, Intel Xeon).", "r²SCAN+rVV10 single point of a slab in our DFT code, 3 runs (112 to 256 atoms): 31 to 263 s each on 16 vCPUs (AMD EPYC)."]}